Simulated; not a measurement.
{"series": "Thermal ALD from [RhCl(PF3)2]2 and O2 and then H2", "what_changes": "the film or its face", "about": "These values are gathered from the members' own records, and the series may have further members that aren't given here. A pair of members is compared in the methods that have both. The methods disagree on it if two put it in opposite orders, each by more than any stated margin, and it's otherwise too close to tell if one is within that margin. Signs are counted likewise. A percentage is null where the mean size is within the margin. Agreement between methods doesn't show that they're right.", "quantities": [{"quantity": "the lowest temperature at which the film grows, limited or not, in K", "methods_and_checks": ["Our own mean-field simulations of thermal ALD on one face of the film, every 25 °C from 50 to 650 °C, with rate constants from plane-wave DFT: rev-vdW-DF2's structures and vibrations, and each functional's single points. Doses are 10 Pa of the precursor for 2 s and 100 Pa of each co-reactant for 10 s. optB88-vdW is close kin to rev-vdW-DF2, and RPBE has no dispersion, which can give a molecule a false barrier to landing. The model has only the film's own surface and buries free carbon only where a quantity says so, so it can miss the decomposition that ends a real window. It assumes that by-products never return, so that an uphill cycle can run, that a dose of Si or B limits itself, and that just one layer of a compound film can react in a cycle, and mixes freely. It also assumes that H and a co-reactant's own species don't crowd the precursor's, though in DFT's layers they do. Many windows rest on that, so a note gives rev-vdW-DF2's value with shared crowding where it differs. Each cycle has its own list of steps, whose choice can change a carbon-bearing precursor's growth hundreds of times, and decide whether there is any. A full layer can jam, since a step's products need their whole size in it, which can give a false lack of growth. Growth can be very sensitive to those sizes: making one residue 7% smaller cut one cycle's a hundredfold, and giving fragments that differ only in H their own sizes, in place of one, moved some onsets by over 200 K, in several functionals alike. Growth counts as the film's where it's near its composition, the precursor doesn't go on depositing with its residues, and no one foreign solid stays favoured, with over one atom a nm² of its foreign elements on the face, through all the doses (in unlimited growth, the precursor's) of the last cycle, or of most of the last ones where they swing. One usually is after some dose, so a real film may be impure. Growth doesn't count as self-limited where a longer dose of the precursor, or of a co-reactant with Al or Zn, was found to raise the deposit steeply, to several layers. All four functionals put every checked deposition from a halide, a carbonyl or RuO4 too far uphill, by about half of its enthalpy's mean size, so a lack of growth, or etching, may be false even where they agree. This model missed our pass mark against published processes (70% of each outcome right, and temperatures within 50 K, better than guessing their median and 75% in order). So did an earlier version, whose cases guided its changes. It ran at its own doses, on flat faces, and is fitted to no case, but wasn't built blind to any. Growth counted, self-limited or not, at any temperature that the paper tried, unless one foreign solid stayed favoured. The figures are rev-vdW-DF2's. Its new cases are too few for a pass. Of 6 processes that grew the metal, it grew it in 3, but all of those are just old cases with one more dose. In 6 that grew an oxide or a nitride, it grew no metal, but nothing else either. For 7 precursors, its temperatures of decomposition were a mean 219 K from the published ones (42% of the absolute temperature; +162 K with its sign), or 120 K (23%; +40 K) if their carbon can become graphite, against 85 K for guessing their median. Many of the published ones are only upper bounds, and one is disputed. On the old cases, which are no test of the changes, it grew the metal in 19 of the 24 that did (RPBE in 4, and rev-vdW-DF2 in 2 if every adsorbate crowds every other), and wrongly in 3 of the 11 that didn't. It was off by 78 K (16%; +58 K) in 18 lowest reported temperatures of growth, against 47 K for guessing, and by 267 K (50%; +255 K) in 8 of decomposition, or 126 K (24%; +37 K) with graphite, against 86 K. Temperatures outside 50 to 650 °C count as those ends, and without graphite 9 of the 15 precursors didn't decompose below 650 °C. Most of the processes that grew the metal burn the ligands of Ru, Rh or Ir, and none confirms the model's growth from a chloride, or of a silicide or an aluminide. The model also missed our pass mark on published processes for Co, Cu, Ni, Pt, W and four nitrides, with no silicide or aluminide among them. They were listed beforehand, but the model was then changed after runs on closely related cycles, and a few weren't calculated. In rev-vdW-DF2 it grew the metal in 13 of 15 that did (7 if every adsorbate crowds every other, and 4 in RPBE), though two of those were only a Cu precursor's own decomposition. The count stayed at 13 until more of nitrogen's steps were added, which made it 14, but that came after these results had been seen, so the gain is no test. It grew the metal in just 2 of 12 more that had been set aside as poorer tests. It grew a conducting nitride in 2 of 10 that did, and only from 450 °C. Of 28 that gave an oxide, another nitride or nothing, it wrongly grew the conductor in 11 (4 with that crowding), and nothing in 14. With O₂ or O₃ as the only co-reactant, all 12 processes of Co, Cu, Ni and W really gave oxides, but it gave the metal in 7. It was off by a mean 122 K (23% of the absolute temperature; +89 K with its sign) in 11 lowest reported temperatures of growth, most of all on the nitrides, against 79 K for guessing their median. In 11 temperatures of decomposition, many only bounds and none on Cu or Ni, it was off by 264 K (51%; +264 K), or 135 K (26%; +84 K) with graphite, against 66 K. Those figures count as 650 °C the 2 that didn't grow below that, and the 7 that didn't decompose (1 with graphite)."], "members": [{"member": "Rh(100)", "note": "Perhaps lower in rev-vdW-DF2, r²SCAN+rVV10, optB88-vdW and RPBE. At 225 °C rev-vdW-DF2 favours solid RhO2 after O2, by 0.50 eV an atom. The model keeps such atoms on top, for another dose to remove, so a real film may be less pure, or that solid. That rate is an upper bound, and the pressure can be several powers of ten off, so any etching, onset or end of growth there is unsure. Near or below the simulated amounts of O*, DFT's layers rebuild the face or react, so their saturation is unsure, and a real face may go on reacting.", "rev-vdW-DF2": 323.0, "r²SCAN+rVV10": 323.0, "optB88-vdW": 323.0, "RPBE": 323.0}, {"member": "Rh(111)", "note": "With shared crowding, 373 K. At 250 °C rev-vdW-DF2 favours solid RhO2 after O2, by 0.36 eV an atom. The model keeps such atoms on top, for another dose to remove, so a real film may be less pure, or that solid. That rate is an upper bound, and the pressure can be several powers of ten off, so any etching, onset or end of growth there is unsure. At 50 and 100 °C in rev-vdW-DF2; 75 and 125 to 150 °C in r²SCAN+rVV10; 50 and 100 °C in optB88-vdW the cycles don't settle, but swing, and their mean is given. Such swings need the model's uniform layer, and may not be real.", "rev-vdW-DF2": 348.0, "r²SCAN+rVV10": 373.0, "optB88-vdW": 373.0, "RPBE": 348.0}, {"member": "Rh(211)", "note": "Perhaps lower in rev-vdW-DF2, r²SCAN+rVV10, optB88-vdW and RPBE. At 200 °C rev-vdW-DF2 favours solid Rh2P after [RhCl(PF3)2]2, by 0.35 eV an atom; and RhO2 after O2, by 0.41 eV an atom. The model keeps such atoms on top, for another dose to remove, so a real film may be less pure, or that solid. In the model all sites are alike, and each fragment and top has the best place that was found, so on this face every site can act as the step's edge, and the terraces have no paths of their own. That rate is an upper bound, and the pressure can be several powers of ten off, so any etching, onset or end of growth there is unsure. At 100 °C in r²SCAN+rVV10; 50 °C in optB88-vdW the face grows under a layer of RhCl3*, whose volatility is assumed and whose size is rough, so that growth may be false. Near or below the simulated amounts of O*, DFT's layers rebuild the face or react, so their saturation is unsure, and a real face may go on reacting.", "rev-vdW-DF2": 323.0, "r²SCAN+rVV10": 323.0, "optB88-vdW": 323.0, "RPBE": 323.0}], "agreement": {"margin": 25.0, "all methods but RPBE": {"on_each_member's_sign": {"agree": 3, "disagree": 0}, "on_each_pair's_order": {"agree": 0, "disagree": 0, "too_close_to_tell": 3}}, "all methods": {"on_each_member's_sign": {"agree": 3, "disagree": 0}, "on_each_pair's_order": {"agree": 0, "disagree": 0, "too_close_to_tell": 3}}, "r²SCAN+rVV10 against rev-vdW-DF2": {"on_each_member's_sign": {"agree": 3, "disagree": 0}, "on_each_pair's_order": {"agree": 0, "disagree": 0, "too_close_to_tell": 3}, "mean_difference": 8.33, "mean_absolute_difference_as_percent_of_the_mean_size": 2.5, "mean_absolute_difference_in_changes_between_members_as_percent_of_their_mean_size": null}, "optB88-vdW against rev-vdW-DF2": {"on_each_member's_sign": {"agree": 3, "disagree": 0}, "on_each_pair's_order": {"agree": 0, "disagree": 0, "too_close_to_tell": 3}, "mean_difference": 8.33, "mean_absolute_difference_as_percent_of_the_mean_size": 2.5, "mean_absolute_difference_in_changes_between_members_as_percent_of_their_mean_size": null}, "RPBE against rev-vdW-DF2": {"on_each_member's_sign": {"agree": 3, "disagree": 0}, "on_each_pair's_order": {"agree": 0, "disagree": 0, "too_close_to_tell": 3}, "mean_difference": 0.0, "mean_absolute_difference_as_percent_of_the_mean_size": 0.0, "mean_absolute_difference_in_changes_between_members_as_percent_of_their_mean_size": null}}}, {"quantity": "the lowest temperature at which the precursor by itself goes on depositing its metal, or a carbide, nitride, oxide or phosphide of it, in K", "methods_and_checks": ["Our own mean-field simulations of thermal ALD on one face of the film, every 25 °C from 50 to 650 °C, with rate constants from plane-wave DFT: rev-vdW-DF2's structures and vibrations, and each functional's single points. Doses are 10 Pa of the precursor for 2 s and 100 Pa of each co-reactant for 10 s. optB88-vdW is close kin to rev-vdW-DF2, and RPBE has no dispersion, which can give a molecule a false barrier to landing. The model has only the film's own surface and buries free carbon only where a quantity says so, so it can miss the decomposition that ends a real window. It assumes that by-products never return, so that an uphill cycle can run, that a dose of Si or B limits itself, and that just one layer of a compound film can react in a cycle, and mixes freely. It also assumes that H and a co-reactant's own species don't crowd the precursor's, though in DFT's layers they do. Many windows rest on that, so a note gives rev-vdW-DF2's value with shared crowding where it differs. Each cycle has its own list of steps, whose choice can change a carbon-bearing precursor's growth hundreds of times, and decide whether there is any. A full layer can jam, since a step's products need their whole size in it, which can give a false lack of growth. Growth can be very sensitive to those sizes: making one residue 7% smaller cut one cycle's a hundredfold, and giving fragments that differ only in H their own sizes, in place of one, moved some onsets by over 200 K, in several functionals alike. Growth counts as the film's where it's near its composition, the precursor doesn't go on depositing with its residues, and no one foreign solid stays favoured, with over one atom a nm² of its foreign elements on the face, through all the doses (in unlimited growth, the precursor's) of the last cycle, or of most of the last ones where they swing. One usually is after some dose, so a real film may be impure. Growth doesn't count as self-limited where a longer dose of the precursor, or of a co-reactant with Al or Zn, was found to raise the deposit steeply, to several layers. All four functionals put every checked deposition from a halide, a carbonyl or RuO4 too far uphill, by about half of its enthalpy's mean size, so a lack of growth, or etching, may be false even where they agree. This model missed our pass mark against published processes (70% of each outcome right, and temperatures within 50 K, better than guessing their median and 75% in order). So did an earlier version, whose cases guided its changes. It ran at its own doses, on flat faces, and is fitted to no case, but wasn't built blind to any. Growth counted, self-limited or not, at any temperature that the paper tried, unless one foreign solid stayed favoured. The figures are rev-vdW-DF2's. Its new cases are too few for a pass. Of 6 processes that grew the metal, it grew it in 3, but all of those are just old cases with one more dose. In 6 that grew an oxide or a nitride, it grew no metal, but nothing else either. For 7 precursors, its temperatures of decomposition were a mean 219 K from the published ones (42% of the absolute temperature; +162 K with its sign), or 120 K (23%; +40 K) if their carbon can become graphite, against 85 K for guessing their median. Many of the published ones are only upper bounds, and one is disputed. On the old cases, which are no test of the changes, it grew the metal in 19 of the 24 that did (RPBE in 4, and rev-vdW-DF2 in 2 if every adsorbate crowds every other), and wrongly in 3 of the 11 that didn't. It was off by 78 K (16%; +58 K) in 18 lowest reported temperatures of growth, against 47 K for guessing, and by 267 K (50%; +255 K) in 8 of decomposition, or 126 K (24%; +37 K) with graphite, against 86 K. Temperatures outside 50 to 650 °C count as those ends, and without graphite 9 of the 15 precursors didn't decompose below 650 °C. Most of the processes that grew the metal burn the ligands of Ru, Rh or Ir, and none confirms the model's growth from a chloride, or of a silicide or an aluminide. The model also missed our pass mark on published processes for Co, Cu, Ni, Pt, W and four nitrides, with no silicide or aluminide among them. They were listed beforehand, but the model was then changed after runs on closely related cycles, and a few weren't calculated. In rev-vdW-DF2 it grew the metal in 13 of 15 that did (7 if every adsorbate crowds every other, and 4 in RPBE), though two of those were only a Cu precursor's own decomposition. The count stayed at 13 until more of nitrogen's steps were added, which made it 14, but that came after these results had been seen, so the gain is no test. It grew the metal in just 2 of 12 more that had been set aside as poorer tests. It grew a conducting nitride in 2 of 10 that did, and only from 450 °C. Of 28 that gave an oxide, another nitride or nothing, it wrongly grew the conductor in 11 (4 with that crowding), and nothing in 14. With O₂ or O₃ as the only co-reactant, all 12 processes of Co, Cu, Ni and W really gave oxides, but it gave the metal in 7. It was off by a mean 122 K (23% of the absolute temperature; +89 K with its sign) in 11 lowest reported temperatures of growth, most of all on the nitrides, against 79 K for guessing their median. In 11 temperatures of decomposition, many only bounds and none on Cu or Ni, it was off by 264 K (51%; +264 K), or 135 K (26%; +84 K) with graphite, against 66 K. Those figures count as 650 °C the 2 that didn't grow below that, and the 7 that didn't decompose (1 with graphite)."], "members": [{"member": "Rh(100)", "rev-vdW-DF2": 623.0, "r²SCAN+rVV10": 698.0, "optB88-vdW": 648.0, "RPBE": 598.0}, {"member": "Rh(111)", "note": "RhCl3 (which is assumed to be as volatile as RhI3) leaves as fast as its vapour pressure in the model allows at 550 to 625 °C in r²SCAN+rVV10; 525 °C in optB88-vdW. That rate is an upper bound, and the pressure can be several powers of ten off, so any etching, onset or end of growth there is unsure.", "rev-vdW-DF2": 648.0, "r²SCAN+rVV10": 698.0, "optB88-vdW": 623.0, "RPBE": 548.0}, {"member": "Rh(211)", "note": "In the model all sites are alike, and each fragment and top has the best place that was found, so on this face every site can act as the step's edge, and the terraces have no paths of their own. RhCl3 (which is assumed to be as volatile as RhI3) leaves as fast as its vapour pressure in the model allows at 550 to 625 °C in r²SCAN+rVV10; 525 to 550 °C in optB88-vdW. That rate is an upper bound, and the pressure can be several powers of ten off, so any etching, onset or end of growth there is unsure.", "rev-vdW-DF2": 573.0, "r²SCAN+rVV10": 648.0, "optB88-vdW": 573.0, "RPBE": 523.0}], "agreement": {"margin": 25.0, "all methods but RPBE": {"on_each_member's_sign": {"agree": 3, "disagree": 0}, "on_each_pair's_order": {"agree": 2, "disagree": 0, "too_close_to_tell": 1}}, "all methods": {"on_each_member's_sign": {"agree": 3, "disagree": 0}, "on_each_pair's_order": {"agree": 1, "disagree": 0, "too_close_to_tell": 2}}, "r²SCAN+rVV10 against rev-vdW-DF2": {"on_each_member's_sign": {"agree": 3, "disagree": 0}, "on_each_pair's_order": {"agree": 2, "disagree": 0, "too_close_to_tell": 1}, "mean_difference": 66.7, "mean_absolute_difference_as_percent_of_the_mean_size": 10.8, "mean_absolute_difference_in_changes_between_members_as_percent_of_their_mean_size": 33.3}, "optB88-vdW against rev-vdW-DF2": {"on_each_member's_sign": {"agree": 3, "disagree": 0}, "on_each_pair's_order": {"agree": 2, "disagree": 0, "too_close_to_tell": 1}, "mean_difference": 0.0, "mean_absolute_difference_as_percent_of_the_mean_size": 2.7, "mean_absolute_difference_in_changes_between_members_as_percent_of_their_mean_size": 66.7}, "RPBE against rev-vdW-DF2": {"on_each_member's_sign": {"agree": 3, "disagree": 0}, "on_each_pair's_order": {"agree": 1, "disagree": 0, "too_close_to_tell": 2}, "mean_difference": -58.3, "mean_absolute_difference_as_percent_of_the_mean_size": 9.5, "mean_absolute_difference_in_changes_between_members_as_percent_of_their_mean_size": 100.0}}}, {"quantity": "the width of the film's window of self-limited growth up to 400 °C, in K (25 for each temperature in it)", "methods_and_checks": ["Our own mean-field simulations of thermal ALD on one face of the film, every 25 °C from 50 to 650 °C, with rate constants from plane-wave DFT: rev-vdW-DF2's structures and vibrations, and each functional's single points. Doses are 10 Pa of the precursor for 2 s and 100 Pa of each co-reactant for 10 s. optB88-vdW is close kin to rev-vdW-DF2, and RPBE has no dispersion, which can give a molecule a false barrier to landing. The model has only the film's own surface and buries free carbon only where a quantity says so, so it can miss the decomposition that ends a real window. It assumes that by-products never return, so that an uphill cycle can run, that a dose of Si or B limits itself, and that just one layer of a compound film can react in a cycle, and mixes freely. It also assumes that H and a co-reactant's own species don't crowd the precursor's, though in DFT's layers they do. Many windows rest on that, so a note gives rev-vdW-DF2's value with shared crowding where it differs. Each cycle has its own list of steps, whose choice can change a carbon-bearing precursor's growth hundreds of times, and decide whether there is any. A full layer can jam, since a step's products need their whole size in it, which can give a false lack of growth. Growth can be very sensitive to those sizes: making one residue 7% smaller cut one cycle's a hundredfold, and giving fragments that differ only in H their own sizes, in place of one, moved some onsets by over 200 K, in several functionals alike. Growth counts as the film's where it's near its composition, the precursor doesn't go on depositing with its residues, and no one foreign solid stays favoured, with over one atom a nm² of its foreign elements on the face, through all the doses (in unlimited growth, the precursor's) of the last cycle, or of most of the last ones where they swing. One usually is after some dose, so a real film may be impure. Growth doesn't count as self-limited where a longer dose of the precursor, or of a co-reactant with Al or Zn, was found to raise the deposit steeply, to several layers. All four functionals put every checked deposition from a halide, a carbonyl or RuO4 too far uphill, by about half of its enthalpy's mean size, so a lack of growth, or etching, may be false even where they agree. This model missed our pass mark against published processes (70% of each outcome right, and temperatures within 50 K, better than guessing their median and 75% in order). So did an earlier version, whose cases guided its changes. It ran at its own doses, on flat faces, and is fitted to no case, but wasn't built blind to any. Growth counted, self-limited or not, at any temperature that the paper tried, unless one foreign solid stayed favoured. The figures are rev-vdW-DF2's. Its new cases are too few for a pass. Of 6 processes that grew the metal, it grew it in 3, but all of those are just old cases with one more dose. In 6 that grew an oxide or a nitride, it grew no metal, but nothing else either. For 7 precursors, its temperatures of decomposition were a mean 219 K from the published ones (42% of the absolute temperature; +162 K with its sign), or 120 K (23%; +40 K) if their carbon can become graphite, against 85 K for guessing their median. Many of the published ones are only upper bounds, and one is disputed. On the old cases, which are no test of the changes, it grew the metal in 19 of the 24 that did (RPBE in 4, and rev-vdW-DF2 in 2 if every adsorbate crowds every other), and wrongly in 3 of the 11 that didn't. It was off by 78 K (16%; +58 K) in 18 lowest reported temperatures of growth, against 47 K for guessing, and by 267 K (50%; +255 K) in 8 of decomposition, or 126 K (24%; +37 K) with graphite, against 86 K. Temperatures outside 50 to 650 °C count as those ends, and without graphite 9 of the 15 precursors didn't decompose below 650 °C. Most of the processes that grew the metal burn the ligands of Ru, Rh or Ir, and none confirms the model's growth from a chloride, or of a silicide or an aluminide. The model also missed our pass mark on published processes for Co, Cu, Ni, Pt, W and four nitrides, with no silicide or aluminide among them. They were listed beforehand, but the model was then changed after runs on closely related cycles, and a few weren't calculated. In rev-vdW-DF2 it grew the metal in 13 of 15 that did (7 if every adsorbate crowds every other, and 4 in RPBE), though two of those were only a Cu precursor's own decomposition. The count stayed at 13 until more of nitrogen's steps were added, which made it 14, but that came after these results had been seen, so the gain is no test. It grew the metal in just 2 of 12 more that had been set aside as poorer tests. It grew a conducting nitride in 2 of 10 that did, and only from 450 °C. Of 28 that gave an oxide, another nitride or nothing, it wrongly grew the conductor in 11 (4 with that crowding), and nothing in 14. With O₂ or O₃ as the only co-reactant, all 12 processes of Co, Cu, Ni and W really gave oxides, but it gave the metal in 7. It was off by a mean 122 K (23% of the absolute temperature; +89 K with its sign) in 11 lowest reported temperatures of growth, most of all on the nitrides, against 79 K for guessing their median. In 11 temperatures of decomposition, many only bounds and none on Cu or Ni, it was off by 264 K (51%; +264 K), or 135 K (26%; +84 K) with graphite, against 66 K. Those figures count as 650 °C the 2 that didn't grow below that, and the 7 that didn't decompose (1 with graphite)."], "members": [{"member": "Rh(100)", "note": "At 225 °C rev-vdW-DF2 favours solid RhO2 after O2, by 0.50 eV an atom. The model keeps such atoms on top, for another dose to remove, so a real film may be less pure, or that solid. That rate is an upper bound, and the pressure can be several powers of ten off, so any etching, onset or end of growth there is unsure. Near or below the simulated amounts of O*, DFT's layers rebuild the face or react, so their saturation is unsure, and a real face may go on reacting."}, {"member": "Rh(111)", "note": "At 250 °C rev-vdW-DF2 favours solid RhO2 after O2, by 0.36 eV an atom. The model keeps such atoms on top, for another dose to remove, so a real film may be less pure, or that solid. That rate is an upper bound, and the pressure can be several powers of ten off, so any etching, onset or end of growth there is unsure. At 50 and 100 °C in rev-vdW-DF2; 75 and 125 to 150 °C in r²SCAN+rVV10; 50 and 100 °C in optB88-vdW the cycles don't settle, but swing, and their mean is given. Such swings need the model's uniform layer, and may not be real."}, {"member": "Rh(211)", "note": "At 200 °C rev-vdW-DF2 favours solid Rh2P after [RhCl(PF3)2]2, by 0.35 eV an atom; and RhO2 after O2, by 0.41 eV an atom. The model keeps such atoms on top, for another dose to remove, so a real film may be less pure, or that solid. In the model all sites are alike, and each fragment and top has the best place that was found, so on this face every site can act as the step's edge, and the terraces have no paths of their own. That rate is an upper bound, and the pressure can be several powers of ten off, so any etching, onset or end of growth there is unsure. At 100 °C in r²SCAN+rVV10; 50 °C in optB88-vdW the face grows under a layer of RhCl3*, whose volatility is assumed and whose size is rough, so that growth may be false. Near or below the simulated amounts of O*, DFT's layers rebuild the face or react, so their saturation is unsure, and a real face may go on reacting."}]}]}